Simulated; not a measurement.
{"series": "added HCl (1/3 for each (1×1) cell), on bare (-111) faces of the class: oxide", "what_changes": "the material, and with it the slab's cell and thickness", "about": "These values are gathered from the members' own records, and the series may have further members that aren't given here. A pair of members is compared in the methods that have both. The methods disagree on it if two put it in opposite orders, each by more than any stated margin, and it's otherwise too close to tell if one is within that margin. Signs are counted likewise. A percentage is null where the mean size is within the margin. Agreement between methods doesn't show that they're right.", "quantities": [{"quantity": "the mean energy of HCl(g) → HCl(surface, split or whole), in eV", "methods_and_checks": ["r²SCAN+rVV10, on the lowest structures that a search on learned potentials and DFT's relaxations found. A mean or a change counts from the starting surface. RPBE, rev-vdW-DF2 and HSE06 are single points on the r²SCAN+rVV10 structures and lattice, and of those only rev-vdW-DF2 has dispersion. The cell keeps the untreated lattice, so a modified layer can be strained. Energies have no zero-point, thermal or spin–orbit terms, and none is a barrier. These values haven't been checked against measurements."], "members": [{"member": "bare monoclinic HfO₂(-111), at 0.8 per nm²", "note": "The added atoms lie on the surface, and break none of its back bonds. Still whole: 0 of the 1 HCl.", "r²SCAN+rVV10": -2.22, "RPBE": -1.24, "rev-vdW-DF2": -1.92, "HSE06": -1.84}, {"member": "bare monoclinic ZrO₂(-111), at 0.8 per nm²", "note": "The added atoms lie on the surface, and break none of its back bonds. Still whole: 0 of the 1 HCl.", "r²SCAN+rVV10": -2.16, "RPBE": -1.17, "rev-vdW-DF2": -1.88, "HSE06": -1.78}], "agreement": {"margin": 0.03, "all methods": {"on_each_member's_sign": {"agree": 2, "disagree": 0}, "on_each_pair's_order": {"agree": 1, "disagree": 0}}, "RPBE against r²SCAN+rVV10": {"on_each_member's_sign": {"agree": 2, "disagree": 0}, "on_each_pair's_order": {"agree": 1, "disagree": 0}, "mean_difference": 0.985, "mean_absolute_difference_as_percent_of_the_mean_size": 45.0, "mean_absolute_difference_in_changes_between_members_as_percent_of_their_mean_size": 16.7}, "rev-vdW-DF2 against r²SCAN+rVV10": {"on_each_member's_sign": {"agree": 2, "disagree": 0}, "on_each_pair's_order": {"agree": 1, "disagree": 0}, "mean_difference": 0.29, "mean_absolute_difference_as_percent_of_the_mean_size": 13.2, "mean_absolute_difference_in_changes_between_members_as_percent_of_their_mean_size": 33.3}, "HSE06 against r²SCAN+rVV10": {"on_each_member's_sign": {"agree": 2, "disagree": 0}, "on_each_pair's_order": {"agree": 1, "disagree": 0}, "mean_difference": 0.38, "mean_absolute_difference_as_percent_of_the_mean_size": 17.4, "mean_absolute_difference_in_changes_between_members_as_percent_of_their_mean_size": 0.0}}}, {"quantity": "the rise of the vacuum level over the slab's inside, in eV", "methods_and_checks": ["r²SCAN+rVV10, on the lowest structures that a search on learned potentials and DFT's relaxations found. A mean or a change counts from the starting surface. RPBE, rev-vdW-DF2 and HSE06 are single points on the r²SCAN+rVV10 structures and lattice, and of those only rev-vdW-DF2 has dispersion. The cell keeps the untreated lattice, so a modified layer can be strained. Energies have no zero-point, thermal or spin–orbit terms, and none is a barrier. These values haven't been checked against measurements."], "members": [{"member": "bare monoclinic HfO₂(-111), at 0.8 per nm²", "r²SCAN+rVV10": 0.08, "RPBE": 0.1, "rev-vdW-DF2": 0.08, "HSE06": 0.09}, {"member": "bare monoclinic ZrO₂(-111), at 0.8 per nm²", "r²SCAN+rVV10": 0.11, "RPBE": 0.13, "rev-vdW-DF2": 0.1, "HSE06": 0.11}], "agreement": {"margin": 0.03, "all methods": {"on_each_member's_sign": {"agree": 2, "disagree": 0}, "on_each_pair's_order": {"agree": 0, "disagree": 0, "too_close_to_tell": 1}}, "RPBE against r²SCAN+rVV10": {"on_each_member's_sign": {"agree": 2, "disagree": 0}, "on_each_pair's_order": {"agree": 0, "disagree": 0, "too_close_to_tell": 1}, "mean_difference": 0.02, "mean_absolute_difference_as_percent_of_the_mean_size": 21.1, "mean_absolute_difference_in_changes_between_members_as_percent_of_their_mean_size": null}, "rev-vdW-DF2 against r²SCAN+rVV10": {"on_each_member's_sign": {"agree": 2, "disagree": 0}, "on_each_pair's_order": {"agree": 0, "disagree": 0, "too_close_to_tell": 1}, "mean_difference": -0.005, "mean_absolute_difference_as_percent_of_the_mean_size": 5.3, "mean_absolute_difference_in_changes_between_members_as_percent_of_their_mean_size": null}, "HSE06 against r²SCAN+rVV10": {"on_each_member's_sign": {"agree": 2, "disagree": 0}, "on_each_pair's_order": {"agree": 0, "disagree": 0, "too_close_to_tell": 1}, "mean_difference": 0.005, "mean_absolute_difference_as_percent_of_the_mean_size": 5.3, "mean_absolute_difference_in_changes_between_members_as_percent_of_their_mean_size": null}}}]}